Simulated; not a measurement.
{"capacitor": "A film of monoclinic (P2₁/c) Hf₀.₅Zr₀.₅O₂ (001), 8 cation planes thick, at the polar bulk's lattice, between Ru(0001) electrodes", "model": "It's a periodic stack at 0 K, which starts as one domain with abrupt, coherent interfaces, though the search may move their outermost anions. One slab of the electrode joins the film's top to the next image's bottom, which shorts the capacitor. The cell's area is 79.2 Å², each plane has 6 of the film's cations, and the electrodes are strained onto it. The alloy is one ordered arrangement, with the same composition in every layer, so its gap can differ from a random alloy's. Below, the bulk is a crystal that is held at the film's lattice in the plane, and relaxed across it. Unless a change is named, the film starts stoichiometric, with each face ending in half of a plane of O, one for each outermost cation. Its twofold axis lies in the plane, along the polar bulk's long axis, and is listed first. Polarisation is counted from the cubic fluorite's, with every O kept between its two planes of cations.", "method": "Plane-wave PAW DFT in VASP 6.6.1 at 520 eV, with 3 irreducible k-points, Gaussian smearing of 0.15 eV and no spin. For each face the learned potential PET-MAD proposed structures, from a basin-hopping search of the registry and the outermost atoms' places, at one orientation of the electrode. Where it found several low ones, they were ranked by three DFT steps each, in a film of 6 cation planes whose middle was held as in the bulk. The whole stack's atoms and its third cell vector were then relaxed in r²SCAN+rVV10, with PET-MAD proposing the steps. Every other method is a single point on that structure. A barrier is the distance from the Fermi level to the film's band edge, extrapolated to its outermost cations along the straight line of the electrostatic potential at its middle's atoms, whose slope is the field. In a polar (001) fluorite that line is fitted with a tail from each face, which falls to 31% a plane, so its field is the one that the middle would have without the faces' distortions. r²SCAN+rVV10's edges are those of a crystal that repeats the film's middle, on a Γ-centred mesh and without spin–orbit coupling. Each other method's edges are those, moved by its difference from r²SCAN+rVV10 in the bulk. r²SCAN+rVV10, PBEsol, LDA and RPBE, whose gaps are too small, are each self-consistent in the whole stack, as is TASK, whose gap is wider. The values with HSE06's edges keep r²SCAN+rVV10's potential and Fermi level in the stack. The polarisation is the Berry phase of the crystal that repeats the middle, and the displacement field adds the electrons' response to the film's field, by PBEsol's optical permittivity. A layer's offset is null where it lacks a fifth or more of the bulk's anions. A contact is a pair within 1.2 times the sum of its covalent radii, and isn't a bond where anions lie between two metals.", "known_errors": "These ideal interfaces miss our marks against measured ones, which are rough, oxidised and full of defects. Our 52 barriers with HSE06's edges are a mean of 0.6 eV (28%) off, counting three that we couldn't calculate as wholly wrong, and their changes between electrodes 0.47 eV (94%), with 71% of signs right. In GaN the Fermi level always came out too near the valence band, by up to 1.2 eV. In our own tests, HSE06 in the whole stack differed from its edges alone by a mean of 0.15 eV, and by up to 0.7 (25%). An electrode twice as thick moved two stacks' barriers by up to 0.07 eV (3%), and Quantum ESPRESSO matched VASP's PBEsol barriers to a mean of 0.01 eV (under 1%). These energies have no measured values to be checked against. Faces of nearly the same energy can have very different barriers, and the search can miss a lower one. Between HfO₂, Hf₀.₅Zr₀.₅O₂ and ZrO₂ on one electrode, beyond the usual shift between those films, 30% of the barriers differed by over 0.25 eV (14% of their mean), and the worst by 2.5 eV, which can reverse the change on switching. So such a difference may come from the face that was found, and not from the film or electrode.", "numerical_checks": "The relaxation took 6 DFT points, and left a largest force of 0.013 eV/Å. A single point with spin ended with no moment over 0.05 µB. A finer k-mesh moves PBEsol's barriers by up to 0.012 eV (0.3% of its gap), and the voltage across the film from -0.005 to -0.005 V.", "doubts": ["The electrode is strained by up to 5.9%."], "the_film's_bulk": {"lattice": "held at the film's in the plane", "atoms_in_its_cell": 12, "that_cell's_r²SCAN+rVV10_edges_A": [5.245, 5.035, 5.249], "angles_deg": [98.6, 90.1, 90.0], "gaps_eV": {"r²SCAN+rVV10": 4.38, "PBEsol": 3.82, "LDA": 3.76, "RPBE": 3.95, "TASK": 5.17, "HSE06": 5.48}, "the_polar_phase's_r²SCAN+rVV10_polarisation_across_the_film_uC_per_cm2": 54.7, "its_PBEsol_optical_permittivity": 5.22}, "the_electrodes": {"crystal": "hcp Ru", "face": "Ru(0001)", "r²SCAN+rVV10_bulk_a_b_c_A": [2.699, 2.699, 4.255], "principal_strains_to_fit_the_film_percent": [2.7, -5.9], "atomic_planes": 6, "atoms_in_its_first_plane": {"Ru": 13}}, "against_the_polar_film": {"about": "Both capacitors have the same atoms and the polar bulk's lattice in the plane, and each has its own lowest interfaces.", "this_film": "It stays monoclinic.", "the_polar_film": "It stays polar, with 107% of the bulk's polarisation across its middle.", "energy_over_the_polar_capacitor_meV_per_formula_unit": {"r²SCAN+rVV10": -15.0, "PBEsol": -36.0, "LDA": -26.0, "RPBE": -77.0, "the_methods_agree_in_sign": "yes", "PBEsol_on_a_finer_k-mesh": -35.0}, "the_same_for_the_bulk_crystals_in_that_plane_meV_per_formula_unit": {"r²SCAN+rVV10": -34.0, "PBEsol": -49.0, "LDA": -41.0, "RPBE": -74.0}, "what_the_two_interfaces_and_the_field_add_to_that_difference_J_per_m2": {"r²SCAN+rVV10": 0.19, "PBEsol": 0.13, "LDA": 0.15, "RPBE": -0.03}}, "the_film": {"outcome": "It stays monoclinic.", "between_the_outermost_cation_planes_A": 18.31, "barriers_at_the_bottom_and_top_eV": {"HSE06's edges on r²SCAN+rVV10's line-up": {"for_electrons": [1.66, 1.65], "for_holes": [3.8, 3.8]}, "r²SCAN+rVV10": {"for_electrons": [1.26, 1.26], "for_holes": [3.08, 3.09]}, "PBEsol": {"for_electrons": [1.04, 1.03], "for_holes": [2.75, 2.75]}, "LDA": {"for_electrons": [0.98, 0.98], "for_holes": [2.75, 2.76]}, "RPBE": {"for_electrons": [1.13, 1.12], "for_holes": [2.8, 2.8]}, "TASK": {"for_electrons": [1.62, 1.61], "for_holes": [3.52, 3.52]}, "PBEsol_on_a_finer_k-mesh": {"for_electrons": [1.05, 1.04], "for_holes": [2.74, 2.74]}}, "upward_field_in_the_film_MV_per_cm": {"r²SCAN+rVV10": 0.0, "PBEsol": 0.0, "LDA": 0.0, "RPBE": 0.0, "TASK": 0.0}, "r²SCAN+rVV10_in_the_middle": {"upward_polarisation_of_its_structure_at_no_field_uC_per_cm2": 0.0, "upward_displacement_field_uC_per_cm2": 0.0, "strain_across_the_film_percent": 0.4}, "r²SCAN+rVV10_cation_planes_from_the_bottom": {"height_A": [0.0, 2.62, 5.24, 7.86, 10.46, 13.07, 15.69, 18.31], "cations'_offset_above_their_layer's_anions_A": [null, 0.0, -0.01, 0.0, 0.0, 0.01, 0.0, null], "that_offset_in_the_bulk_A": [0.0, 0.0, 0.0, 0.0, 0.0, 0.0, 0.0, 0.0], "states_at_the_Fermi_level_per_eV_and_cation": [0.12, 0.0038, 0.00027, 1.3e-05, 1.3e-05, 0.00028, 0.0038, 0.11], "cations'_mean_Bader_charge_e": [2.49, 2.66, 2.66, 2.66, 2.66, 2.66, 2.66, 2.49]}, "r²SCAN+rVV10_interfaces": {"bottom": {"outermost_cations_to_the_electrode's_first_plane_A": 2.79, "that_plane's_buckling_A": 0.25, "outermost_non-metals'_heights_beyond_those_cations_A": {"O": [0.53, 0.57, 0.62, 1.05, 1.06, 1.07]}, "contacts_from_the_film_to_the_electrode": [{"pair": "O–Ru", "per_nm2": 11.4, "shortest_and_mean_A": [2.11, 2.19]}, {"pair": "Hf–Ru", "per_nm2": 13.9, "shortest_and_mean_A": [2.89, 3.2]}, {"pair": "Zr–Ru", "per_nm2": 11.4, "shortest_and_mean_A": [3.02, 3.37]}], "Bader_charge_of_the_electrode's_nearer_half_e_per_nm2": 0.51, "outermost_non-metals'_mean_Bader_charges_e": {"O": -1.23}, "search": "PET-MAD relaxed 192 structures, and DFT tried 4. In J/m² over the chosen one they had 0.00, 0.00, 0.01, 0.06 in r²SCAN+rVV10, roughly, and -0.00, 0.00, 0.00, 0.07 on PET-MAD."}, "top": {"outermost_cations_to_the_electrode's_first_plane_A": 2.79, "that_plane's_buckling_A": 0.25, "outermost_non-metals'_heights_beyond_those_cations_A": {"O": [0.54, 0.57, 0.62, 1.05, 1.06, 1.07]}, "contacts_from_the_film_to_the_electrode": [{"pair": "O–Ru", "per_nm2": 11.4, "shortest_and_mean_A": [2.12, 2.19]}, {"pair": "Hf–Ru", "per_nm2": 13.9, "shortest_and_mean_A": [2.89, 3.2]}, {"pair": "Zr–Ru", "per_nm2": 11.4, "shortest_and_mean_A": [3.02, 3.37]}], "Bader_charge_of_the_electrode's_nearer_half_e_per_nm2": 0.52, "outermost_non-metals'_mean_Bader_charges_e": {"O": -1.23}, "search": "PET-MAD relaxed 192 structures, and DFT tried 4. In J/m² over the chosen one they had 0.02, 0.05, 0.00, 0.09 in r²SCAN+rVV10, roughly, and -0.00, -0.00, 0.00, 0.06 on PET-MAD."}}, "r²SCAN+rVV10_structure": {"formula": "O96Zr24Hf24Ru78", "cell_A": [[5.247, 5.035, 0.0], [-5.242, 10.07, 0.0], [1.044, -2.009, 34.527]], "only_these_atoms_are_printed": "those from 0.7 Å inside the outermost cations' planes to 3.7 Å outside", "atoms_x_y_z_A": "Ru -4.51 9.39 -2.93; Ru -2.54 7.88 -2.90; Ru 1.11 2.03 -2.83; Ru 3.99 5.93 -2.81; Ru -0.58 6.27 -2.80; Ru 1.52 4.82 -2.80; Ru 1.88 7.43 -2.80; Ru 0.30 11.74 -2.80; Ru 2.31 10.22 -2.78; Ru -2.12 10.63 -2.74; Ru -0.18 8.93 -2.74; Ru -0.92 3.59 -2.69; Ru -1.63 13.37 -2.68; O 1.51 11.34 -1.07; O 1.74 6.20 -1.06; O -3.51 11.15 -1.05; O -0.80 8.51 -0.62; O -0.96 13.47 -0.57; O -0.82 3.45 -0.53; Hf -5.08 10.10 -0.18; Hf 0.19 5.16 -0.15; Hf 0.20 10.16 -0.08; Zr -2.40 7.43 0.08; Zr 2.86 7.43 0.15; Zr -2.49 12.45 0.18; O -3.64 8.94 0.56; O 1.67 9.00 0.58; O 1.61 3.97 0.60; O -1.67 10.88 17.72; O -1.73 5.84 17.74; O 3.58 5.90 17.75; Zr 2.44 2.39 18.13; Zr -2.92 7.41 18.16; Zr 2.33 7.42 18.23; Hf -0.26 4.68 18.39; Hf -0.25 9.68 18.46; Hf -0.22 14.82 18.50; O 0.77 11.39 18.85; O 0.91 1.36 18.89; O 0.75 6.33 18.93; O 3.46 3.67 19.36; O -1.79 8.63 19.37; O -1.55 3.49 19.38; Ru -3.64 11.52 20.99; Ru 0.88 11.23 21.00; Ru 0.15 5.89 21.05; Ru 2.08 4.19 21.06; Ru -2.35 4.60 21.09; Ru 0.54 8.55 21.11; Ru -1.56 10.00 21.11; Ru -1.91 7.40 21.11; Ru -0.33 3.08 21.12; Ru -4.03 8.89 21.12; Ru -1.14 12.79 21.14; Ru 2.51 6.94 21.21; Ru 4.48 5.43 21.24"}}, "run_times": ["r²SCAN+rVV10 relaxation of the film's bulk crystal in VASP, 2 runs (12 atoms): 974 to 2,274 s each on 32 vCPUs (AMD EPYC).", "r²SCAN+rVV10, PBEsol, LDA, RPBE, TASK band edges of the film's bulk crystal in VASP, 2 runs (12 atoms): 110 to 133 s each on 32 vCPUs (AMD EPYC).", "HSE06 band edges of the film's bulk crystal in VASP, 2 runs (12 atoms): 2,856 to 3,068 s each on 32 vCPUs (AMD EPYC).", "r²SCAN+rVV10 Berry phases and PBEsol optical permittivity of the film's bulk crystal in VASP (12 atoms): 1,084 s on 32 vCPUs (AMD EPYC).", "r²SCAN+rVV10 relaxation of an electrode's bulk crystal in VASP (2 atoms): 217 s on 16 vCPUs (AMD EPYC).", "search for an interface's structure with the learned potential PET-MAD, 4 runs (150 atoms): 813 to 1,145 s each on 32 vCPUs (AMD EPYC).", "first relaxation of a capacitor with the learned potential PET-MAD, 16 runs (186 to 222 atoms): 12 to 27 s each on 8 vCPUs (AMD EPYC, Intel Xeon).", "r²SCAN+rVV10 relaxation of a capacitor in VASP, with steps from PET-MAD, 16 runs (186 to 222 atoms): 4,810 to 9,747 s each on 32 vCPUs (AMD EPYC, Intel Xeon).", "r²SCAN+rVV10 single point of a capacitor in VASP, with Bader charges by critic2, 2 runs (222 atoms): 2,501 to 5,590 s each on 32 vCPUs (AMD EPYC).", "PBEsol, LDA, RPBE single points of a capacitor in VASP, 2 runs (222 atoms): 4,537 to 5,647 s each on 32 vCPUs (AMD EPYC).", "PBEsol single point of a capacitor in VASP, 2 runs (222 atoms): 3,079 to 4,190 s each on 32 vCPUs (AMD EPYC).", "r²SCAN+rVV10 single point of a capacitor with spin in VASP, 2 runs (222 atoms): 9,440 to 11,324 s each on 32 vCPUs (AMD EPYC).", "TASK single point of a capacitor in VASP, 2 runs (222 atoms): 3,624 to 5,675 s each on 32 vCPUs (AMD EPYC).", "r²SCAN+rVV10 band edges and Berry phase of a crystal that repeats the film's middle in VASP, 2 runs (12 atoms): 72 to 104 s each on 32 vCPUs (AMD EPYC)."]}